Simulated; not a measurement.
{"what": "One H atom of 5 eV hits bare monoclinic HfO₂(-111), along the normal, as an ion from a plasma would", "aimed_at": "point 1 of an evenly scattered sequence", "series": "Other records change one of the energy, the projectile, the angle, the aim and the surface.", "method": "Born–Oppenheimer dynamics on r²SCAN forces from plane-wave PAW DFT in VASP, at a cutoff of 400 eV, with the PAW files O_GW_new, Hf_sv_GW and H_GW, the Γ point, Gaussian smearing of 0.08 eV and no dipole correction. Our script moved the atoms by velocity Verlet, with a varying time step. The slab was relaxed in r²SCAN, to forces of 0.03 eV/Å, and starts at rest, with no thermal or zero-point motion. The H arrives as a neutral atom with 5 eV far from the surface, and stands for an ion that has been neutralised on its way in. It starts spin-polarised, and the total spin is free to change. The atoms at the slab's back are on weak springs, with friction and a mass of at least 16 daltons, so that they take up the shock as a deep solid would. Atoms over 4.6 Å to the side of the first contact have a weaker friction, which takes up what would have spread sideways, unless the projectile has touched them or they're off their sites. Spin-polarised states are tried as atoms come loose. They're also tried every 70 steps while a bond is broken. If a trial's state is lower, and the atom or group that gains the moment is loose, that gets the difference back as motion, having been pulled back by too high a state. Otherwise the difference is lost. Whatever comes clear of the slab is taken out of the cell, and its energy is corrected for the rest of its way by calculating it and the slab apart. The run ends 60 fs after the last atom had 1 eV or was on its way out, or at a limit of time or steps. It goes on for up to 510 fs after the hardest collision while a halogen, or a projectile heavier than He, is driven in and most of the energy is potential, since it may then rebound. If a bond has changed, an atom other than H is over 2 Å from its place, or the slab has gained or lost an atom, it's then relaxed with its back held, which is a sudden quench. Any fall to another spin state that VASP made by itself, between trials, counts in the total's error.", "surface": "The slab was cut from the bulk crystal, with 3 trilayers, of which the lowest is held. Its back is bare and relaxed. For this impact it was thickened by 3.2 Å of its crystal. The cell is Hf₄₈O₉₆, over 131 Å², and 12.0 Å thick. Here only 27 atoms count as its back, and the rest are free.", "known_errors": "This is one trajectory, and no yield or mean. The first collision changes smoothly with the aim and the energy, but what leaves and what damage stays can change wholly with a shift of a few tenths of an Å, as a real surface's vibrations would bring. The surface is undamaged, where one under a plasma is soon disordered. The electrons stay in their ground state, so an ion's neutralisation energy and any heating of the electrons are left out. Along the part of its path that lies no more than 1 Å outside the slab, Lindhard and Scharff's formula puts the projectile's loss to them at 2.8 eV (56% of its energy), which is only a rough guide for so slow an atom, and ignores the slab's gap, which should lessen it. The usual cells' sizes and frictions were tested with the learned potential NEP89 and a ZBL repulsion, on 780 impacts of Ar at 25 to 75 eV on 13 surfaces, against cells of about 800 to 1,500 atoms, which for the amorphous ones were wider but no deeper. The projectile's fate was the same in 97%, and the energy that it kept differed by a mean 0.4% of the impact's. Where either cell lost an atom off its top, both lost as many in about 70%. The counts of broken bonds differed by 28% of their mean. This sort of impact hasn't been checked against measurements.", "depths": "Depths count down from the host's top, which is the highest atom of its own elements in the slab at rest, outside any loose molecule, and are negative above that. Bonds are judged by distance.", "first_atoms_near_the_line_of_flight_in_r²SCAN": [{"atom": "O", "depth_Å": 1.17, "off_the_line_by_Å": 0.8, "bonded_to": "3 Hf", "its_shortest_bond_Å": 2.07, "Bader_charge_e": -1.32}, {"atom": "Hf", "depth_Å": 1.18, "off_the_line_by_Å": 1.59, "bonded_to": "6 O", "its_shortest_bond_Å": 2.0, "Bader_charge_e": 2.62}, {"atom": "O", "depth_Å": 3.14, "off_the_line_by_Å": 1.78, "bonded_to": "3 Hf", "its_shortest_bond_Å": 2.0, "Bader_charge_e": -1.28}, {"atom": "O", "depth_Å": 5.07, "off_the_line_by_Å": 0.73, "bonded_to": "4 Hf", "its_shortest_bond_Å": 2.14, "Bader_charge_e": -1.36}], "outcome_in_r²SCAN": "The H stays, and once relaxed lies 2.8 Å beneath the host's top, bonded to 2 Hf (2.33 to 2.35 Å). Nothing leaves within 241 fs. Once relaxed, the slab's remaining atoms are within 0.2 Å of their places, and no bond between them is broken or new.", "the_trajectory_in_r²SCAN": {"fs": 241, "steps": 391, "the_projectile's_greatest_depth_Å": 3.75, "its_closest_approaches_Å": {"Hf": 1.4, "O": 0.85}, "greatest_kinetic_energy_of_one_of_the_slab's_atoms_eV": {"O": {"in_the_trajectory": 0.3, "from_a_head-on_collision_of_two_free_atoms": 1.12}, "Hf": {"in_the_trajectory": 0.09, "from_a_head-on_collision_of_two_free_atoms": 0.11}}, "where_the_energy_is_at_the_end_eV": {"the_motion_of_all_that_left": 0.0, "the_motion_of_all_that_stayed": 1.74, "potential_energy": 2.39, "taken_up_by_friction": 0.64, "lost_by_the_total's_error": 0.22}, "some_steps": {"columns": ["fs", "the projectile's depth, Å", "its kinetic energy, eV", "its nearest atom, Å", "the slab's kinetic energy, eV", "the potential energy, eV"], "rows": [[0.3, -2.16, 5.05, "O 3.15", 0.0, -0.05], [2.3, -1.53, 5.1, "O 2.76", 0.0, -0.1], [4.3, -0.9, 5.12, "O 2.22", 0.0, -0.13], [6.3, -0.27, 4.92, "O 1.65", 0.0, 0.07], [8.5, 0.35, 3.95, "O 1.16", 0.01, 1.0], [11.7, 1.03, 1.78, "O 0.92", 0.2, 2.98], [14.6, 1.42, 3.14, "O 1.35", 0.31, 1.5], [17.1, 1.79, 3.29, "O 1.46", 0.29, 1.35], [31.1, 3.63, 0.42, "Hf 1.40", 0.37, 4.13], [46.7, 1.86, 2.1, "O 0.91", 0.4, 2.33], [87.5, 1.39, 1.31, "O 1.46", 0.99, 2.4], [152.1, 2.93, 0.96, "O 2.08", 1.46, 2.01], [235.2, 3.22, 0.33, "O 1.94", 1.62, 2.22]]}}, "the_hardest_collision": {"about": "The step with the greatest force on the projectile, before anything had left. Its potential energy counts from the slab at rest and the projectile far away, and is a single point in each method on r²SCAN's structures.", "fs": 31.1, "depth_Å": 3.63, "nearest_atom": "Hf", "distance_Å": 1.4, "r²SCAN_force_eV_per_Å": 10.3, "the_projectile's_kinetic_energy_eV": 0.42, "potential_energy_eV": {"r²SCAN": 4.12, "r²SCAN+rVV10": 4.07, "PBEsol": 3.73, "RPBE": 4.31}, "the_methods'_spread": "0.58 eV, which is 12% of the impact's energy"}, "afterwards": {"about": "The slab was relaxed in r²SCAN to forces of 0.07 eV/Å, which can leave a few tenths of an eV of strain. The lasting energy is that of this slab over the untouched slab's and the free projectile's. The other methods' are single points on r²SCAN's structures.", "lasting_energy_eV (negative is downhill)": {"r²SCAN": 0.21, "r²SCAN+rVV10": 0.14, "PBEsol": 0.01, "RPBE": 0.41}, "methods_on_its_sign": "too near zero to tell", "net_moment_before_and_after_μB": [0.0, 1.0], "the_projectile's_place": "1.06 7.48 -2.81"}, "starting_structure": {"about": "36 atoms at and beneath the first contact, relaxed in r²SCAN. All places are in Cartesian Å, with x and y from the aim, and z from the host's top. The line of flight crosses x = y = 0 at z = 2.00.", "cell": [[11.87, 0.0, 0.0], [-4.945, 11.033, 0.0], [0.0, 0.0, 26.0]], "r²SCAN_gap_on_these_k-points_eV": 4.42, "atoms": ["O 0.83 2.14 0.00", "O -2.49 -2.45 -0.44", "O 3.78 1.22 -0.44", "O -1.90 1.15 -0.56", "O 3.71 -2.53 -0.56", "Hf -0.69 3.01 -0.90", "Hf -1.35 -4.34 -0.90", "Hf 4.92 -0.66 -0.90", "O -0.06 -2.66 -0.96", "O 0.60 4.69 -0.96", "O 0.72 -0.34 -1.17", "Hf -1.30 -0.92 -1.18", "Hf 1.92 1.33 -1.43", "Hf -4.34 -2.35 -1.43", "Hf 1.85 -2.13 -1.48", "Hf -3.76 1.55 -1.48", "O -3.33 -0.46 -1.97", "O 2.93 3.22 -1.97", "O 2.27 -4.14 -1.97", "O 3.08 -0.56 -2.18", "O -2.53 3.12 -2.18", "O 0.24 2.26 -2.50", "O -1.24 -1.28 -3.14", "O 1.46 -2.20 -3.54", "O -4.14 1.48 -3.54", "O 2.26 1.37 -3.76", "Hf -2.99 -0.39 -4.08", "O -1.72 1.22 -4.22", "Hf 2.77 -0.61 -4.30", "Hf -2.83 3.07 -4.30", "Hf 0.22 1.81 -4.49", "O -0.90 3.64 -4.62", "O -1.56 -3.72 -4.62", "Hf -0.30 -2.14 -4.77", "O 0.70 -0.19 -5.07", "O -1.97 -1.20 -5.65"]}, "run_times": ["r²SCAN relaxation in VASP (144 atoms): 2,528 s on 32 vCPUs (Intel Xeon).", "single points of a free atom or molecule in VASP, in several spin states (r²SCAN) (1 atoms): 30 s on 16 vCPUs (AMD EPYC).", "a leg of a r²SCAN trajectory in VASP, 9 runs (145 atoms): 961 to 7,558 s each on 32 vCPUs (AMD EPYC, Intel Xeon).", "single points in VASP (r²SCAN, r²SCAN+rVV10, PBEsol, RPBE), 3 runs (144 to 145 atoms): 639 to 1,051 s each on 32 vCPUs (AMD EPYC, Intel Xeon).", "single points of a free atom or molecule in VASP, in several spin states (r²SCAN, r²SCAN+rVV10, PBEsol, RPBE) (1 atoms): 65 s on 16 vCPUs (AMD EPYC).", "r²SCAN relaxation in VASP, after an impact (145 atoms): 2,993 s on 32 vCPUs (AMD EPYC).", "r²SCAN single point in VASP, with Bader's charges by critic2 (144 atoms): 340 s on 32 vCPUs (Intel Xeon)."]}